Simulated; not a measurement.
{"formula": "MgAu7", "space_group": "I4/mmm", "property": "Bader charges", "method": {"name": "r²SCAN, with Bader's analysis of the density", "program": "our DFT code", "known_error": "In our tests on over 100 crystals, our DFT code's and VASP's mean charges of an element differed by 0.01 e in the median, and by about 0.3 e at most, in perchlorates, where our DFT code's match a calculation with all the electrons."}, "notes": ["Sites are numbered by element in the order of the structure's list, and are given only where an element's atoms differ by 0.05 e or more.", "A Bader charge is not an oxidation state: in a salt it's usually smaller, and in an alloy it also counts how the atoms share the space.", "Our own script averages the atoms' charges, and gives any maximum of the density on a bond between two like atoms of a non-metal or metalloid to those atoms.", "Electrons between the atoms, as in an electride, count as an atom's unless the density has a maximum there.", "The values leave out spin–orbit coupling."], "structure": {"cell": {"a": 4.081, "c": 16.702}, "sites": [["Mg", "2a", 0, 0, 0], ["Au", "2b", 0, 0, 0.5], ["Au", "4e", 0, 0, 0.2528], ["Au", "8g", 0, 0.5, 0.1222]], "relaxed_in": "r²SCAN", "starting_structure": "a guess, made by putting other elements into another crystal's structure, and relaxing or resizing it with learned potentials"}, "values": {"mean_charges_e": {"Mg": 1.66, "Au": -0.24}, "charges_of_unlike_sites_e": {"Au1": -0.49, "Au2": -0.04, "Au3": -0.27}, "mean_basin_volumes_Å3": {"Mg": 5.5, "Au": 19.1}}, "ground_state": {"method": "r²SCAN", "program": "our DFT code", "energy_above_hull_meV_per_atom": 0, "magnetic_order": "none"}, "notes_on_the_results": {"notes": ["The remaining notes are on the crystal's structure and ground state.", "An estimate puts this formula's other structure higher. It rests on a stored DFT result in VASP's r²SCAN+D3, shifted by a fit to the scale of our DFT code's r²SCAN. Only the shift depends on a structure that a learned potential relaxed."]}, "run_times": {"this_property": ["Our DFT code, r²SCAN single point with Bader charges (8 atoms, 576 k-points): 20 s on 4 vCPUs (AMD EPYC)."]}}